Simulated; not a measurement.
{"property": "how strain changes a point defect's energies", "host": "In0.5Ga0.5As ordered in (001) planes", "formula": "InGaAs2", "defect": "Te on a site of As paired with a vacancy of Ga", "symbol": "Te_As–v_Ga", "method": "Plane-wave PAW DFT, in a supercell of 256 sites with one k-point away from Γ, Gaussian smearing of 0.01 eV and no symmetry, at 0 K and without vibrations, dispersion or spin–orbit coupling. Each charge starts from its own lowest site, structure and spin, which a search of many sites, rebonded shapes and random moves had found in r²SCAN and HSE06, without strain and with an older build. HSE06 relaxed the atoms to 0.005 eV/Å without strain, and to 0.01 at each strain of the series. DD-r²SCAN and r²SCAN each moved the atoms again, without strain. Each method has its own lattice and elastic constants, and its cutoff's middle is 390 eV in HSE06, 450 eV in DD-r²SCAN and 450 eV in r²SCAN. DD-r²SCAN is a dielectric-dependent global hybrid on r²SCAN, whose 8.0% of exact exchange is the inverse of r²SCAN's optical permittivity. Each relaxed cell was searched for lower electronic states, with an open shell's net spin held. A strained one starts from the unstrained structure and magnetic order, so another form may come lower under strain. Dipoles come from the stress less the perfect supercell's, averaged over the defect's own symmetry. Charged formation energies have Kumagai and Oba's correction, with r²SCAN's static permittivity and its slope in the strain. Their dipoles take the band edge's own slope, in place of the program's estimated offset.", "known_error": "Against measurements, and as a share of their mean size, HSE06 missed the volumes of 12 dopants in Si, Ge, GaAs and diamond by 20% on average, the pressure shifts of 16 levels in Si, Ge, GaAs and InP by 19%, and the traceless dipoles of 6 defects in Si and diamond by 26%, with every clear sign right. Most of those levels' shifts are largely the band's own. No other host was checked, and so no oxide or nitride.", "definitions": "Strain and stress are positive in tension. The conventional cell's a lies along x and its b in the plane of x and y, and tensors are listed as xx, yy, zz, yz, xz and xy. The elastic dipole is minus the formation energy's slope in the strain, with the atoms' chemical potentials fixed. The relaxation volume is that energy's slope in the pressure, where 1 Å³ is 6.24 meV/GPa. It's the crystal's change of volume at a fixed number of sites. An atom's listed neighbours are only its nearest, and may leave out bonds that are over about a tenth longer. So these volumes and the series leave out the new site that a vacancy's atom may take elsewhere, which its formation volume and enthalpy would include. This ordered cell's [1 0 0] is zinc blende's [1 1 0]. A charged defect's values depend on where its electrons go, and have the Fermi level tied to the valence band's top unless they name the conduction band. Where a strain splits either edge, dipoles and slopes take its mean, while the series takes the highest valence state and the lowest conduction one. Under biaxial strain the crystal is a film on the named plane with a free face, and under uniaxial stress a bar along the named direction with free sides, both by linear elasticity. Slopes are for the printed orientation under each equivalent plane or direction. The series takes at each sign the one that lowers the energy most, as if the defect could turn. Each charge is oriented and turned by itself, so the difference of two charges' printed slopes needn't be a level's. The values hold only for the printed form and its copies under the host's symmetry. Any form on an unlike site or along an unlike bond wasn't strained, though it can lie close in energy and have slopes of the other sign.", "notes": [], "host_crystal": {"space_group": "P-4m2", "a_b_c_Å": {"HSE06": [4.16, 4.16, 5.926], "DD-r²SCAN": [4.144, 4.144, 5.91], "r²SCAN": [4.153, 4.153, 5.922]}, "volume_per_atom_Å3": {"HSE06": 25.64, "DD-r²SCAN": 25.38, "r²SCAN": 25.54}, "bulk_modulus_GPa": {"HSE06": 64, "DD-r²SCAN": 66, "r²SCAN": 64}, "elastic_constants_in_HSE06_GPa": {"C11": 119, "C12": 24, "C13": 47, "C33": 100, "C44": 47, "C66": 25}, "band_gap_eV": {"HSE06": 0.61, "DD-r²SCAN": 0.67, "r²SCAN": 0.3}, "gap_under_pressure_meV_per_GPa": {"HSE06": 103.9, "DD-r²SCAN": 99.5, "r²SCAN": 96.0}, "dipole_to_add_per_unit_charge_for_the_conduction_band_in_HSE06_eV": [5.9, 5.9, 8.3, 0.0, 0.0, 0.0]}, "states": [{"charge": -1, "net_spin_μB": 1, "structure_in_HSE06": {"point_group_within_0.04_Å": "m", "in_words": "One Te has 1 Ga at 2.67 Å and 2 In at 2.79 Å, and lies 0.18 Å from a site of As, which in the perfect crystal has 4 neighbours at a mean 2.56 Å. A site of Ga, which in the perfect crystal has 4 neighbours at a mean 2.49 Å, is empty, with 2 As at 2.25 Å, 1 Te at 2.31 Å and 1 As at 2.55 Å from its middle. The largest moments, in μB, are 0.50 on As.", "nearest_atoms_Å": ["Te -0.97 0.00 -0.62", "As 1.02 -1.92 1.79", "As 1.02 1.92 1.79", "As 3.14 0.00 -0.72", "Ga -3.31 0.00 0.67", "In -1.14 -2.16 -2.38", "In -1.14 2.16 -2.38"]}, "Bader_charges_and_volumes_in_HSE06": "Te -0.55 e and 40.1 Å³; the perfect host's As -0.83 e and 31.3 Å³; the perfect host's Ga +0.83 e and 17.1 Å³; the perfect host's In +0.84 e and 22.9 Å³", "elastic_dipole_eV": {"HSE06": [-1.4, 0.2, -1.0, 0.0, 2.0, 0.0], "DD-r²SCAN": [-1.6, 0.3, -1.0, 0.0, 2.2, 0.0], "r²SCAN": [-2.5, -0.2, -1.6, 0.0, 2.2, 0.0]}, "relaxation_volume_Å3": {"HSE06": -1.9, "DD-r²SCAN": -1.7, "r²SCAN": -3.5}, "relaxation_volume_with_the_Fermi_level_at_the_conduction_band_Å3": {"HSE06": -18.5, "DD-r²SCAN": -17.7, "r²SCAN": -18.9}, "slopes_of_the_formation_energy": {"meV_per_%_of_biaxial_strain": {"(0 0 1)": {"HSE06": 4, "DD-r²SCAN": 3, "r²SCAN": 12}}, "meV_per_%_of_strain_under_uniaxial_stress": {"[1 0 0]": {"HSE06": 10, "DD-r²SCAN": 11, "r²SCAN": 17}, "[0 1 0]": {"HSE06": -7, "DD-r²SCAN": -8, "r²SCAN": -6}}}}, {"charge": -2, "net_spin_μB": 0, "structure_in_HSE06": {"point_group_within_0.04_Å": "m", "in_words": "One Te has 1 Ga at 2.66 Å and 2 In at 2.79 Å, and lies 0.19 Å from a site of As, which in the perfect crystal has 4 neighbours at a mean 2.56 Å. A site of Ga, which in the perfect crystal has 4 neighbours at a mean 2.49 Å, is empty, with 3 As at 2.25 to 2.27 Å and 1 Te at 2.31 Å from its middle.", "nearest_atoms_Å": ["Te 0.00 -0.97 0.61", "As 0.00 2.89 0.56", "As -1.93 0.98 -1.81", "As 1.93 0.98 -1.81", "Ga 0.00 -3.30 -0.66", "In -2.15 -1.11 2.39", "In 2.15 -1.11 2.39"]}, "Bader_charges_and_volumes_in_HSE06": "Te -0.54 e and 39.4 Å³", "elastic_dipole_eV": {"HSE06": [-2.6, -2.8, 0.4, 0.6, 0.0, 0.0], "DD-r²SCAN": [-2.2, -2.4, 0.8, 0.6, 0.0, 0.0], "r²SCAN": [-2.4, -2.6, 0.5, 0.6, 0.0, 0.0]}, "relaxation_volume_Å3": {"HSE06": -4.3, "DD-r²SCAN": -3.2, "r²SCAN": -3.8}, "relaxation_volume_with_the_Fermi_level_at_the_conduction_band_Å3": {"HSE06": -37.6, "DD-r²SCAN": -35.1, "r²SCAN": -34.6}, "slopes_of_the_formation_energy": {"meV_per_%_of_biaxial_strain": {"(0 0 1)": {"HSE06": 59, "DD-r²SCAN": 54, "r²SCAN": 55}}, "meV_per_%_of_strain_under_uniaxial_stress": {"[1 0 0]": {"HSE06": 28, "DD-r²SCAN": 26, "r²SCAN": 26}, "[0 1 0]": {"HSE06": 30, "DD-r²SCAN": 28, "r²SCAN": 28}}}}], "levels": [{"transition": "(-1/-2)", "above_the_valence_band_eV": {"HSE06": 0.35, "DD-r²SCAN": 0.36, "r²SCAN": 0.21}, "growth_of_its_distance_from_the_valence_band_meV_per_GPa": {"HSE06": -15, "DD-r²SCAN": -9, "r²SCAN": -2}, "growth_of_its_distance_from_the_conduction_band_meV_per_GPa": {"HSE06": 119, "DD-r²SCAN": 109, "r²SCAN": 98}}], "agreement_of_the_methods": "Each of the defect's volumes and slopes has 3 methods. Of the 12 that aren't close to zero, they agree on every sign, and their range is a median 22% of the largest size. They agree on the order of the charges' volumes.", "series_in_HSE06": {"hydrostatic_pressure": {"volume_change_%": [-1.5, 0.0, 1.5], "pressure_GPa": [1.0, 0.0, -0.92], "band_gap_eV": [0.708, 0.608, 0.509], "charge_-1": {"change_in_formation_energy_meV": [-22, 0, 0], "mean_distance_from_Te_to_its_1_nearest_Ga_Å": [2.655, 2.665, 2.674], "mean_distance_from_an_empty_site_of_Ga_to_its_neighbours_Å": [2.282, 2.341, 2.4]}, "charge_-2": {"change_in_formation_energy_meV": [-35, 0, 20], "mean_distance_from_Te_to_its_1_nearest_Ga_Å": [2.647, 2.656, 2.665], "mean_distance_from_an_empty_site_of_Ga_to_its_neighbours_Å": [2.235, 2.273, 2.312]}, "(-1/-2)_above_the_valence_band_eV": [0.339, 0.352, 0.372]}, "biaxial_strain_on_(0 0 1)": {"strain_%": [-2.0, -1.0, 0.0, 1.0, 2.0], "stress_GPa": [-2.12, -1.02, 0.0, 0.96, 1.85], "volume_change_per_unit_strain": 1.05, "band_gap_eV": [0.675, 0.645, 0.608, 0.566, 0.484], "rise_of_the_valence_top_beyond_its_mean_slope_meV": [7, 2, 0, 1, 41], "what_spin–orbit_coupling_would_add_to_that_rise_meV": [1, 0, 0, 0, -10], "charge_-1": {"change_in_formation_energy_meV": [-65, -17, 0, -8, -75], "mean_distance_from_Te_to_its_1_nearest_Ga_Å": [2.666, 2.666, 2.665, 2.665, 2.665], "mean_distance_from_an_empty_site_of_Ga_to_its_neighbours_Å": [2.242, 2.296, 2.341, 2.385, 2.433]}, "charge_-2": {"change_in_formation_energy_meV": [-174, -73, 0, 47, -1], "mean_distance_from_Te_to_its_1_nearest_Ga_Å": [2.649, 2.653, 2.656, 2.659, 2.661], "mean_distance_from_an_empty_site_of_Ga_to_its_neighbours_Å": [2.207, 2.239, 2.273, 2.308, 2.345]}, "(-1/-2)_above_the_valence_band_eV": [0.243, 0.296, 0.352, 0.408, 0.426]}, "uniaxial_stress_along_[1 0 0]_unless_another_is_named": {"strain_%": [-1.0, 0.0, 1.0], "stress_GPa": [-0.99, 0.0, 0.95], "volume_change_per_unit_strain": 0.52, "band_gap_eV": [0.587, 0.608, 0.552], "rise_of_the_valence_top_beyond_its_mean_slope_meV": [39, 0, 36], "what_spin–orbit_coupling_would_add_to_that_rise_meV": [-29, 0, -25], "charge_-1": {"direction": ["[1 0 0]", null, "[0 1 0]"], "change_in_formation_energy_meV": [-55, 0, -46], "mean_distance_from_Te_to_its_1_nearest_Ga_Å": [2.665, 2.665, 2.666], "mean_distance_from_an_empty_site_of_Ga_to_its_neighbours_Å": [2.317, 2.341, 2.361]}, "charge_-2": {"direction": ["[0 1 0]", null, "[1 0 0]"], "change_in_formation_energy_meV": [-112, 0, -48], "mean_distance_from_Te_to_its_1_nearest_Ga_Å": [2.652, 2.656, 2.657], "mean_distance_from_an_empty_site_of_Ga_to_its_neighbours_Å": [2.258, 2.273, 2.292]}, "(-1/-2)_above_the_valence_band_eV": [0.295, 0.352, 0.35]}}, "run_times": ["HSE06 relaxation and search for lower states of the perfect supercell, in the DFT code (256 atoms): 104 s on one H200.", "HSE06 relaxation and search for lower states, in the DFT code, 2 runs (255 atoms): 116 to 122 s each on one H100.", "HSE06 relaxations and searches for lower states under strain of the perfect supercell, in the DFT code, 4 runs (256 atoms): 194 to 353 s each on one H200.", "HSE06 relaxations and searches for lower states under strain, in the DFT code, 2 runs (255 atoms): 904 to 906 s each on one H100.", "DD-r²SCAN relaxation and search for lower states of the perfect supercell, in the DFT code (256 atoms): 133 s on one H200.", "DD-r²SCAN relaxation and search for lower states, in the DFT code, 2 runs (255 atoms): 158 to 163 s each on one H100.", "r²SCAN relaxation and search for lower states of the perfect supercell, in the DFT code (256 atoms): 312 s on 32 vCPUs (AMD EPYC).", "r²SCAN relaxation and search for lower states, in the DFT code, 2 runs (255 atoms): 714 to 1,210 s each on 32 vCPUs (AMD EPYC 9755)."]}